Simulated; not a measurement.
{"formula": "Ba3Sc4O9", "space_group": "R-3", "property": "effective masses", "method": {"name": "r²SCAN without spin–orbit coupling or phonons, as the bare bands' conductivity masses, averaged over each edge's carriers at 300 K", "program": "The DFT code and BoltzTraP2 26.3.1", "known_error": "In our tests against HSE06 with spin–orbit coupling, r²SCAN's mean masses were 8% off for the electrons of 12 semiconductors and 13% off for the holes of nine, which were mostly too light."}, "notes": ["A carrier's mass is the harmonic mean over directions.", "The distance to the next band is the least at one k-point, among the states within 0.1 eV of the edge.", "Coordinates of k are in the reciprocal axes of the conventional cell.", "The remaining notes are on the crystal's structure and ground state.", "The gap in r²SCAN is typically 20 to 30% too narrow, by our tests."], "structure": {"cell": {"a": 5.791, "c": 23.806}, "sites": [["Ba", "3a", 0, 0, 0], ["Ba", "6c", 0, 0, 0.4213], ["Sc", "6c", 0, 0, 0.1577], ["Sc", "6c", 0, 0, 0.2821], ["O", "9e", 0.5, 0, 0], ["O", "18f", 0.011, 0.4824, 0.4438]], "relaxed_in": "r²SCAN", "starting_structure": "a guess, made by putting other elements into another crystal's structure, and relaxing or resizing it with learned potentials"}, "values": {"electron_mass_mₑ": 2.3, "electron_masses_by_direction_mₑ": {"in the ab plane": 3.0, "along c": 1.6}, "electron_density_of_states_mass_mₑ": 5.4, "effective_density_of_conduction_states_at_300_K_per_cm3": 3.2e+20, "conduction_bottom_at": "zone-boundary point k = (0.5, 0, 0.5)", "distance_to_the_next_conduction_band_eV": 0.31, "hole_mass_mₑ": 1.8, "hole_masses_by_direction_mₑ": {"in the ab plane": 1.4, "along c": 4.5}, "hole_density_of_states_mass_mₑ": 1.8, "effective_density_of_valence_states_at_300_K_per_cm3": 6.3e+19, "valence_top_at": "zone-boundary point k = (0, 0, 1.5)", "distance_to_the_next_valence_band_eV": 0.01}, "ground_state": {"method": "r²SCAN", "program": "dft", "energy_above_hull_meV_per_atom": 0, "magnetic_order": "none"}, "run_times": {"this_property": ["r²SCAN single point with band energies (16 atoms, 49 k-points, bands at 43 k-points): 13 s on 4 vCPUs (AMD EPYC).", "r²SCAN single point with band energies, 4 runs (16 atoms, 49 k-points): from 13 s (bands at 281 k-points) to 20 s (bands at 320 k-points) on 16 vCPUs (AMD EPYC), summing to 68 s.", "BoltzTraP2, band interpolation and Boltzmann transport (16 atoms, 12 bands, 551 irreducible k-points): 10 s on 4 vCPUs (AMD EPYC).", "Together these used 20 vCPU-minutes."]}}